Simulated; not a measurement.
{"series": "Adsorption of the methylchlorosilanes on bare β-Si₃N₄(0001), beyond DFT", "what_changes": "the number of Cl", "about": "These values are gathered from the members' own records, and the series may have further members that aren't given here. A pair of members is compared in the methods that have both. The methods disagree on it if two put it in opposite orders, each by more than any stated margin, and it's otherwise too close to tell if one is within that margin. Signs are counted likewise. A percentage is null where the mean size is within the margin. Agreement between methods doesn't show that they're right.", "quantities": [{"quantity": "adsorption energy, in eV", "methods_and_checks": ["Plane-wave PAW DFT, with one adsorbate in a periodic slab's cell. A learned potential proposed the poses, r²SCAN+rVV10 relaxed the best, and the other functionals took its lowest structure, which they relaxed again on metals and left as it was elsewhere, so another form may be lower in them. Each value is for the lowest structure found in which the adsorbate stays whole, counted from the clean slab and the free adsorbate, and is negative for binding. A member that reacted in every start, or in effect in its lowest structure, is missing. Reactions weren't searched for and no barrier was calculated, so a member with no remark on a lower product may be only metastable too. Members can also differ in their cell, as each one's coverage shows, and unlike surfaces in their slab's thickness and in how fully they're ended. The methods beyond DFT are single points on r²SCAN+rVV10's structures. The RPA takes the whole slab and PBEsol's orbitals, and rSE adds renormalised single excitations. A CCSD(T)-corrected value is RPA+rSE's on the slab, or failing that r²SCAN+rVV10's, plus CCSD(T)'s difference from it on a capped cluster."], "members": [{"member": "SiMe3Cl", "note": "0.7 per nm²; Cl bonded to the surface's Si at 2.28 Å; counted from a metastable form of the clean slab; the search also met a lower product of a reaction, at -4.72 eV in r²SCAN+rVV10; in r²SCAN+rVV10 its class is unchecked against measurements; in CCSD(T) its class is unchecked against measurements", "CCSD(T)-corrected": -1.07, "RPA+rSE": -1.06, "RPA": -0.94, "r²SCAN+rVV10": -1.15, "rev-vdW-DF2": -1.04, "RPBE-D3": -0.96, "HSE06-D3": -1.32, "ωB97M-V": -1.21}, {"member": "SiCl4", "note": "0.7 per nm²; Si bonded to the surface's N at 1.72 Å; counted from a metastable form of the clean slab; the search also met a lower product of a reaction, at -3.32 eV in r²SCAN+rVV10; in r²SCAN+rVV10 its class is unchecked against measurements; in RPA+rSE its class is unchecked against measurements", "RPA+rSE": -2.72, "RPA": -2.51, "r²SCAN+rVV10": -2.9, "rev-vdW-DF2": -2.62, "RPBE-D3": -2.29, "HSE06-D3": -3.26, "ωB97M-V": -2.96}], "agreement": {"margin": 0.05, "all methods": {"on_each_member's_sign": {"agree": 2, "disagree": 0}, "on_each_pair's_order": {"agree": 1, "disagree": 0}}, "RPA against RPA+rSE": {"on_each_member's_sign": {"agree": 2, "disagree": 0}, "on_each_pair's_order": {"agree": 1, "disagree": 0}, "mean_difference": 0.165, "mean_absolute_difference_as_percent_of_the_mean_size": 8.7, "mean_absolute_difference_in_changes_between_members_as_percent_of_their_mean_size": 5.4}, "r²SCAN+rVV10 against RPA+rSE": {"on_each_member's_sign": {"agree": 2, "disagree": 0}, "on_each_pair's_order": {"agree": 1, "disagree": 0}, "mean_difference": -0.135, "mean_absolute_difference_as_percent_of_the_mean_size": 7.1, "mean_absolute_difference_in_changes_between_members_as_percent_of_their_mean_size": 5.4}, "rev-vdW-DF2 against RPA+rSE": {"on_each_member's_sign": {"agree": 2, "disagree": 0}, "on_each_pair's_order": {"agree": 1, "disagree": 0}, "mean_difference": 0.06, "mean_absolute_difference_as_percent_of_the_mean_size": 3.2, "mean_absolute_difference_in_changes_between_members_as_percent_of_their_mean_size": 4.8}, "RPBE-D3 against RPA+rSE": {"on_each_member's_sign": {"agree": 2, "disagree": 0}, "on_each_pair's_order": {"agree": 1, "disagree": 0}, "mean_difference": 0.265, "mean_absolute_difference_as_percent_of_the_mean_size": 14.0, "mean_absolute_difference_in_changes_between_members_as_percent_of_their_mean_size": 19.9}, "HSE06-D3 against RPA+rSE": {"on_each_member's_sign": {"agree": 2, "disagree": 0}, "on_each_pair's_order": {"agree": 1, "disagree": 0}, "mean_difference": -0.4, "mean_absolute_difference_as_percent_of_the_mean_size": 21.2, "mean_absolute_difference_in_changes_between_members_as_percent_of_their_mean_size": 16.9}, "ωB97M-V against RPA+rSE": {"on_each_member's_sign": {"agree": 2, "disagree": 0}, "on_each_pair's_order": {"agree": 1, "disagree": 0}, "mean_difference": -0.195, "mean_absolute_difference_as_percent_of_the_mean_size": 10.3, "mean_absolute_difference_in_changes_between_members_as_percent_of_their_mean_size": 5.4}}}]}